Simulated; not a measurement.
{"formula": "CmHI2", "space_group": "R3m", "property": "effective masses", "method": {"name": "r²SCAN+rVV10 without spin–orbit coupling or phonons, as the bare bands' conductivity masses, averaged over each edge's carriers at 300 K", "program": "The DFT code and BoltzTraP2 26.3.1", "known_error": "We have no test on magnets or on bands as narrow as its electrons', whose masses depend strongly on the functional, and whose real carriers often hop as small polarons."}, "notes": ["A carrier's mass is the harmonic mean over directions.", "The distance to the next band is the least at one k-point, among the states within 0.1 eV of the edge.", "The masses are averaged over magnetic domains.", "The moments are held in their order, which a real crystal may have lost at 300 K. Another order, even of nearly the same energy, can halve or double a heavy mass.", "Values are capped at 50 mₑ. A heavier mass is only rough, and the interpolation's noise can make it far too light.", "The magnetic cell is 4 times as large as the crystal's primitive cell. That folds the bands, so the next band can be the same one, brought from another wavevector.", "In reality an actinide's 5f bands are much changed by spin–orbit coupling and by correlation, which are left out, so the figures for any edge that is made of them are only a rough guide.", "The remaining notes are on the crystal's structure and ground state.", "Nearly all the compounds of Cm from which the hull is built are copies of like elements' compounds, so a missing competing phase is likelier than usual.", "The gap of a halide in r²SCAN+rVV10 is typically 25 to 35% too narrow, by our tests.", "With spin–orbit coupling a gap in r²SCAN+rVV10 is usually too narrow, so it needn't be nearer the real one than the gap without.", "r²SCAN+rVV10 can choose the wrong magnetic order, or give one to a crystal that really has none."], "caution": "Some of these results are doubtful; see the notes after them.", "values": {"electron_mass_mₑ": 42, "electron_masses_by_direction_mₑ": {"in the ab plane": 37, "along c": "over 50"}, "electron_density_of_states_mass_mₑ": 23, "effective_density_of_conduction_states_at_300_K_per_cm3": 2.7e+21, "distance_to_the_next_conduction_band_of_its_spin_eV": 0.0, "hole_mass_mₑ": 1.3, "hole_masses_by_direction_mₑ": {"in the ab plane": 1.4, "along c": 1.0}, "hole_density_of_states_mass_mₑ": 1.7, "effective_density_of_valence_states_at_300_K_per_cm3": 5.7e+19, "distance_to_the_next_valence_band_of_its_spin_eV": 0.38}, "structure": {"cell": {"a": 4.049, "c": 23.263}, "sites": [["Cm", "3a", 0, 0, 0], ["H", "3a", 0, 0, 0.3333], ["I", "3a", 0, 0, 0.5744], ["I", "3a", 0, 0, 0.7588]], "relaxed_in": "r²SCAN+rVV10", "starting_structure": "a guess, made by putting other elements into another crystal's structure, with its cell estimated from like compounds, by learned potentials and a fit to DFT's volumes"}, "ground_state": {"method": "r²SCAN+rVV10", "program": "dft", "energy_above_hull_meV_per_atom": 0, "magnetic_order": "antiferromagnetic"}, "notes_on_the_results": {"notes": ["Electrons: 37.2 mₑ in the ab plane and 57 along c, with a harmonic mean of 42.1. Their density-of-states mass, with all bands and valleys, is 22.9 mₑ. At the edge's own wavevector, the next band of its spin lies 0.03 eV higher. Among the states within 0.1 eV of the edge, that vertical distance falls to zero.", "A check of the slopes at some points suggests that the interpolation makes the electrons about 8% too heavy."]}, "run_times": {"this_property": ["r²SCAN+rVV10 single point with band energies, 6 runs (16 atoms, 128 k-points, spin-polarised): from 1.8 min (bands at 2 k-points) to 13 min (bands at 320 k-points) on 16 vCPUs (Intel Xeon), summing to 42 min.", "BoltzTraP2, band interpolation and Boltzmann transport (16 atoms, 34 bands, 514 irreducible k-points): 7 s on 4 vCPUs (AMD EPYC).", "Together these used 11 vCPU-hours."]}}